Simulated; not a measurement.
{"material": "amorphous Si₅₇Ta₃₃Al₁₀ oxynitride with 17% N", "family": "silicate, aluminate and oxynitride glasses", "design": {"Al": 10, "Mg": 0, "Sr": 0, "La": 0, "Y": 0, "Sc": 0, "Ta": 33, "Ti": 0, "nitrogen": 17}, "nominal_atomic_percent": {"Si": 19.33, "Ta": 11.19, "Al": 3.39, "O": 54.86, "N": 11.24}, "method": "One small cell of this glass, which a learned potential quenched from the melt. r²SCAN in the DFT code relaxed the atoms without spin, in a cell whose volume the potential had set, and HSE06 was run on the result. A gap lies between a cell's highest filled and lowest empty levels at Γ, so tail and defect states count. The formation energy is from the elements' crystals and O₂ and N₂ molecules, with no correction. The quench is many orders of magnitude faster than any real melt's, and the glass has no hydrogen or pores, so a deposited film may be denser or lighter. This composition may crystallise, unmix or lose nitrogen when it is really melted.", "check_against_measurements": "None of these values has been checked against measurements.", "atoms_in_the_cell": {"Al": 2, "N": 9, "O": 44, "Si": 16, "Ta": 9}, "shows_crystalline_order": false, "formation_energy_ev_per_atom": -2.536, "r2scan_gap_ev": 2.873, "hse06_gap_ev": 3.81, "relaxation": {"converged": true, "steps": 7, "energy_change_ev": -0.204, "largest_force_left_ev_per_angstrom": 0.037}, "structure_from_the_learned_potential": {"cubic_cell_side_angstrom": 10.609, "positions_angstrom": {"Al": [[9.595, 4.029, 1.514], [2.181, 2.934, 1.543]], "N": [[2.512, 1.476, 2.643], [6.241, 9.155, 0.896], [4.483, 6.27, 0.868], [9.922, 0.945, 2.831], [8.814, 5.6, 2.336], [4.709, 10.399, 8.182], [7.354, 0.415, 1.863], [1.549, 5.766, 6.63], [1.375, 9.237, 1.715]], "O": [[8.034, 8.419, 2.944], [7.393, 6.868, 0.182], [5.752, 9.409, 3.599], [4.765, 4.785, 8.47], [4.587, 5.859, 6.094], [6.494, 10.349, 5.973], [10.216, 0.081, 8.634], [3.21, 7.828, 7.847], [2.815, 2.412, 5.139], [6.851, 6.67, 4.576], [9.69, 2.816, 9.014], [4.357, 6.164, 3.569], [0.244, 1.886, 6.85], [6.091, 4.3, 4.528], [3.197, 4.408, 1.836], [5.51, 2.303, 8.582], [10.419, 7.757, 7.303], [7.662, 2.143, 3.982], [8.332, 1.287, 7.32], [5.048, 2.177, 3.623], [1.296, 8.5, 9.782], [10.181, 7.287, 0.847], [4.754, 8.616, 6.063], [6.092, 2.242, 6.146], [9.546, 6.138, 5.437], [2.406, 0.167, 10.212], [3.075, 2.838, 10.528], [0.611, 3.569, 1.501], [9.784, 5.285, 7.92], [10.466, 7.669, 3.442], [7.494, 4.197, 8.547], [3.96, 0.184, 4.833], [9.225, 4.973, 10.483], [1.906, 10.053, 7.194], [2.02, 6.715, 2.171], [7.148, 0.346, 9.455], [3.762, 8.641, 0.125], [5.695, 3.957, 10.541], [2.831, 1.857, 7.898], [5.077, 0.965, 0.248], [8.424, 2.809, 1.537], [1.215, 0.115, 4.834], [5.606, 7.89, 8.66], [2.608, 5.483, 9.302]], "Si": [[8.802, 6.378, 0.794], [3.477, 5.997, 2.247], [5.996, 3.818, 8.953], [5.477, 5.779, 4.721], [9.067, 4.319, 8.955], [4.569, 8.756, 7.691], [9.748, 1.535, 8.006], [6.271, 2.705, 4.598], [10.526, 6.161, 6.752], [6.915, 9.474, 2.451], [3.607, 1.567, 3.956], [6.523, 0.198, 0.346], [5.257, 9.793, 5.072], [8.369, 1.594, 2.577], [2.297, 9.27, 0.257], [0.674, 7.68, 2.052]], "Ta": [[3.877, 4.65, 10.433], [6.482, 0.874, 7.526], [0.963, 0.223, 2.979], [8.689, 6.802, 3.832], [0.643, 9.164, 8.194], [1.91, 1.233, 6.332], [3.839, 1.118, 9.39], [3.185, 5.961, 7.442], [5.531, 7.68, 10.568]]}}, "structure_relaxed_by_dft": {"cubic_cell_side_angstrom": 10.609, "positions_angstrom": {"Al": [[9.607, 4.025, 1.536], [2.176, 2.947, 1.564]], "N": [[2.457, 1.47, 2.663], [6.195, 9.146, 0.911], [4.466, 6.253, 0.855], [9.941, 0.938, 2.815], [8.825, 5.597, 2.355], [4.658, 10.434, 8.165], [7.379, 0.391, 1.825], [1.551, 5.79, 6.625], [1.399, 9.218, 1.721]], "O": [[8.039, 8.388, 2.889], [7.401, 6.857, 0.172], [5.815, 9.436, 3.645], [4.878, 4.858, 8.569], [4.594, 5.808, 6.096], [6.509, 10.307, 6.052], [10.163, 0.109, 8.573], [3.173, 7.828, 7.853], [2.816, 2.386, 5.139], [6.843, 6.647, 4.571], [9.765, 2.843, 9.025], [4.352, 6.162, 3.577], [0.209, 1.956, 6.809], [6.084, 4.27, 4.496], [3.226, 4.39, 1.854], [5.503, 2.325, 8.565], [10.434, 7.798, 7.27], [7.641, 2.1, 3.953], [8.291, 1.439, 7.333], [5.031, 2.152, 3.566], [1.281, 8.549, 9.758], [10.188, 7.271, 0.849], [4.734, 8.612, 6.077], [6.016, 2.194, 6.089], [9.559, 6.143, 5.424], [2.401, 0.17, 10.215], [3.075, 2.829, 10.561], [0.62, 3.606, 1.522], [9.793, 5.322, 7.923], [10.463, 7.687, 3.437], [7.546, 4.155, 8.577], [3.982, 0.179, 4.844], [9.247, 4.972, 10.505], [1.899, 10.084, 7.213], [2.007, 6.678, 2.186], [7.132, 0.309, 9.42], [3.739, 8.61, 0.073], [5.732, 3.874, 10.588], [2.786, 1.904, 7.903], [5.069, 0.924, 0.229], [8.427, 2.812, 1.532], [1.215, 0.136, 4.871], [5.578, 7.945, 8.681], [2.661, 5.383, 9.254]], "Si": [[8.804, 6.382, 0.801], [3.477, 5.976, 2.244], [6.048, 3.808, 9.006], [5.476, 5.752, 4.721], [9.112, 4.335, 8.97], [4.526, 8.778, 7.7], [9.739, 1.592, 7.984], [6.246, 2.673, 4.548], [10.531, 6.195, 6.741], [6.915, 9.461, 2.44], [3.6, 1.542, 3.945], [6.518, 0.172, 0.316], [5.269, 9.791, 5.107], [8.377, 1.579, 2.552], [2.294, 9.27, 0.263], [0.688, 7.675, 2.056]], "Ta": [[3.933, 4.611, 10.444], [6.471, 0.911, 7.518], [0.969, 0.198, 3.014], [8.686, 6.812, 3.826], [0.63, 9.209, 8.18], [1.889, 1.276, 6.355], [3.812, 1.128, 9.402], [3.177, 5.956, 7.44], [5.515, 7.671, 10.571]]}}, "run_times": ["a learned potential's quench at 7 K/ps in LAMMPS, 4 melts to a run, 4 runs (398 to 401 atoms): 3,116 to 3,904 s each on 4 vCPUs (AMD EPYC).", "a learned potential's quench of 6 small cells in LAMMPS (80 atoms): 336 s on 4 vCPUs (AMD EPYC).", "r²SCAN relaxation, 6 runs (80 to 82 atoms): 40 to 164 s each on 16 vCPUs (Intel Xeon).", "r²SCAN single point, 6 runs (80 to 82 atoms): 12 to 18 s each on 16 vCPUs (Intel Xeon).", "HSE06 single point, 6 runs (80 to 82 atoms): 20 to 60 s each on 16 vCPUs (Intel Xeon)."]}